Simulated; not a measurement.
{"series": "Local modes of Al_Ga–O_i(0) across hosts", "what_changes": "the host", "about": "These values are gathered from the members' own records, and the series may have further members that aren't given here. A pair of members is compared in the methods that have both. The methods disagree on it if two put it in opposite orders, each by more than any stated margin, and it's otherwise too close to tell if one is within that margin. Signs are counted likewise. A percentage is null where the mean size is within the margin. Agreement between methods doesn't show that they're right.", "quantities": [{"quantity": "the harmonic wavenumber of the highest local vibrational mode of the defect's light atoms and their neighbours, in cm⁻¹", "methods_and_checks": ["Plane-wave PAW DFT in VASP, by finite displacements, in cells of 64 to 224 sites. Each method relaxes the defect itself, on one fixed lattice. A mode counts as local only outside the host's phonon bands, so a defect with none may still vibrate faster than one whose mode lies in a gap between them. Another method's value is for the mode that is highest in r²SCAN, though it may not be that method's own highest. It's r²SCAN's value times their ratio, which may be from a smaller cell or fewer k-points. A small v is a vacancy. For modes of heavier atoms, r²SCAN passed a check against 45 measured lines in semiconductors, with none in an oxide. It found no mode for one. Its harmonic values of the rest were 2.0% off on average and 9% at worst, and its changes between defects in one host were 8% off, with the right sign in 269 of the 270 that were over 3%. HSE06 was about 2% off, and PBEsol and RPBE 3 to 4% too low."], "members": [{"member": "crystalline InGaZnO₄, with Ga and Zn ordered in rows", "note": "In r²SCAN it lies 42% above the host's phonon bands. The light atom with the largest share is O (46%), which is nearest to O at 1.45 Å and Al at 1.82 Å.", "r²SCAN": 989.0, "HSE06": 1078.0, "PBEsol": 970.0, "RPBE": 954.0}, {"member": "β-Ga₂O₃", "note": "In r²SCAN it lies 25% above the host's phonon bands. The light atom with the largest share is O (48%), which is nearest to O at 1.45 Å and Ga at 1.92 Å.", "r²SCAN": 1008.0, "HSE06": 1093.0, "PBEsol": 985.0, "RPBE": 971.0}], "agreement": {"margin": 10.0, "all methods": {"on_each_member's_sign": {"agree": 2, "disagree": 0}, "on_each_pair's_order": {"agree": 1, "disagree": 0}}, "HSE06 against r²SCAN": {"on_each_member's_sign": {"agree": 2, "disagree": 0}, "on_each_pair's_order": {"agree": 1, "disagree": 0}, "mean_difference": 87.0, "mean_absolute_difference_as_percent_of_the_mean_size": 8.7, "mean_absolute_difference_in_changes_between_members_as_percent_of_their_mean_size": 21.1}, "PBEsol against r²SCAN": {"on_each_member's_sign": {"agree": 2, "disagree": 0}, "on_each_pair's_order": {"agree": 1, "disagree": 0}, "mean_difference": -21.0, "mean_absolute_difference_as_percent_of_the_mean_size": 2.1, "mean_absolute_difference_in_changes_between_members_as_percent_of_their_mean_size": 21.1}, "RPBE against r²SCAN": {"on_each_member's_sign": {"agree": 2, "disagree": 0}, "on_each_pair's_order": {"agree": 1, "disagree": 0}, "mean_difference": -36.0, "mean_absolute_difference_as_percent_of_the_mean_size": 3.6, "mean_absolute_difference_in_changes_between_members_as_percent_of_their_mean_size": 10.5}}}]}